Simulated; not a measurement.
{"property": "segregation of a dopant, solute or vacancy to a planar fault", "host": "GaN", "host_structure": "wurtzite", "fault": "prismatic stacking fault on (1 1 -2 0), with a shift of 1/2[1 -1 0 1]", "guest": "Ti on a site of Ga, at a charge of +1", "series": ["Guests on sites of Ga at the prismatic stacking fault on (1 1 -2 0), with a shift of 1/2[1 -1 0 1] in wurtzite GaN"], "definition": "A segregation energy is that of the cell with the guest at a site, less that with it at the reference, 12.0 Å from the fault's middle. A negative one means that the fault binds the guest. The cell has a uniform background of opposite charge, and no free carriers. The record is for this charge alone, which needn't be the stable one.", "method": "r²SCAN, with plane waves and PAW, in a fixed periodic cell of 240 sites, in which the faults lie 24 Å apart and the guest 10.4 Å from its images. The learned potential PET-MAD, which knows no charge, relaxed 24 starts, with the guest or its neighbours pushed off each site. r²SCAN relaxed every atom, from each ideal site, shaken and without symmetry. The plane waves faded out smoothly about a cutoff of 510 eV, with Gaussian smearing of 0.01 eV, and energies are taken to zero width. The k-mesh was 2×2×1, shifted off Γ. The DFT code's search for lower electronic states ran on each final structure, and included magnetic ones. HSE06 and PBEsol repeated the main sites as single points on r²SCAN's structures, at 480 and 480 eV. The structures were scaled by 1.000 for PBEsol, which brings the pure host to that functional's own volume. There is no spin–orbit coupling, and no vibration or temperature. Neighbours are listed out to 2.37 Å, or to 1.22 times the nearest one's distance if that is more.", "known_errors": "No segregation energy has been checked against a measurement. Wider or longer cells moved ten guests' energies by 0.003 eV (3%) on average, and at most by 0.019. A search with about three times the starts, and harder shakes, changed one of 32 cases drawn at random by over 0.01 eV: an interstitial H, by 0.08. None of those guests had a lone pair.", "segregation_energy_on_the_site_nearest_the_fault's_middle_eV": {"r2SCAN": -0.094, "HSE06": -0.09, "PBEsol": -0.107}, "agreement": "The methods agree on the sign. They span 0.017, or 18% of their mean size.", "lowest_site_near_the_fault": {"height_ang": 2.47, "segregation_energy_eV": {"r2SCAN": -0.098, "HSE06": -0.104, "PBEsol": -0.1}}, "sites": [{"height_ang": 0.92, "segregation_energy_eV": {"r2SCAN": -0.094, "HSE06": -0.09, "PBEsol": -0.107}, "r2SCAN": {"without_the_guest": {"neighbours_ang": "1 N at 1.914, 1 N at 1.942, 1 N at 1.960, 1 N at 2.017", "bader_charge_e": 1.65}, "neighbours_ang": "1 N at 1.910, 2 N at 1.933, 1 N at 1.964", "move_off_the_site_ang": 0.03, "bader_charge_e": 2.04, "gap_on_a_mesh_that_misses_the_band_edges_eV": 2.67}}, {"height_ang": 2.47, "segregation_energy_eV": {"r2SCAN": -0.098, "HSE06": -0.104, "PBEsol": -0.1}, "r2SCAN": {"without_the_guest": {"neighbours_ang": "1 N at 1.902, 1 N at 1.936, 1 N at 1.945, 1 N at 1.954", "bader_charge_e": 1.68}, "neighbours_ang": "1 N at 1.879, 1 N at 1.927, 1 N at 1.934, 1 N at 1.941", "move_off_the_site_ang": 0.01, "bader_charge_e": 2.05, "gap_on_a_mesh_that_misses_the_band_edges_eV": 2.94}}, {"height_ang": 4.07, "segregation_energy_eV": {"r2SCAN": 0.014}, "r2SCAN": {"without_the_guest": {"neighbours_ang": "2 N at 1.945, 2 N at 1.950", "bader_charge_e": 1.67}, "neighbours_ang": "3 N at 1.928, 1 N at 1.933", "move_off_the_site_ang": 0.02, "bader_charge_e": 2.05, "gap_on_a_mesh_that_misses_the_band_edges_eV": 2.81}}, {"height_ang": 5.66, "segregation_energy_eV": {"r2SCAN": -0.005}, "r2SCAN": {"without_the_guest": {"neighbours_ang": "3 N at 1.945, 1 N at 1.954", "bader_charge_e": 1.67}, "neighbours_ang": "2 N at 1.926, 2 N at 1.931", "move_off_the_site_ang": 0.01, "bader_charge_e": 2.05, "gap_on_a_mesh_that_misses_the_band_edges_eV": 2.82}}, {"height_ang": -10.44, "segregation_energy_eV": {"r2SCAN": 0.0}, "r2SCAN": {"without_the_guest": {"neighbours_ang": "3 N at 1.946, 1 N at 1.953", "bader_charge_e": 1.67}, "neighbours_ang": "3 N at 1.927, 1 N at 1.932", "move_off_the_site_ang": 0.02, "bader_charge_e": 2.05, "gap_on_a_mesh_that_misses_the_band_edges_eV": 2.76}}, {"height_ang": 12.03, "role": "the reference", "stands_at_eV": 0.0, "r2SCAN": {"without_the_guest": {"neighbours_ang": "3 N at 1.946, 1 N at 1.953", "bader_charge_e": 1.67}, "neighbours_ang": "3 N at 1.927, 1 N at 1.932", "move_off_the_site_ang": 0.02, "bader_charge_e": 2.05, "gap_on_a_mesh_that_misses_the_band_edges_eV": 2.75}}], "clean_fault_r2SCAN": {"energy_mJ_per_m2": 1021, "expansion_along_the_normal_ang": 0.185, "volume_for_each_site_ang3": 11.47}, "perfect_crystal_r2SCAN": {"space_group": "P6_3mc (186)", "unstrained_cell_to_which_the_indices_refer": {"a_ang": 3.184, "b_ang": 3.184, "c_ang": 5.184, "alpha": 90.0, "beta": 90.0, "gamma": 120.0}, "bulk_modulus_at_fixed_shape_and_sites_GPa": 197, "unstrained_gap_eV": 2.37}, "structures_r2SCAN": {"about": "The atoms are those nearest the guest, in Å from it, with z along the fault's normal.", "cell_ang": [[10.369, 0.0, 0.0], [0.0, 11.029, 0.0], [-2.592, 0.0, 24.063]], "at_a_height_of_0.92_ang": ["Ti 0.000 0.000 0.000", "N -1.909 0.041 0.022", "N 0.629 0.905 1.587", "N 0.629 0.092 -1.827", "N 0.608 -1.867 0.032", "Ga -0.040 -1.872 -1.857", "Ga -0.027 2.756 1.582", "Ga 2.591 0.945 1.591", "Ga 2.601 0.020 -1.847", "Ga 2.597 -1.854 0.024", "Ga -2.616 0.936 1.596", "Ga -0.031 -0.020 3.206", "N 3.212 0.057 0.018", "Ga -2.622 -0.006 -1.860", "Ga -0.038 -2.788 1.605", "Ga -2.631 -1.903 0.013", "N -1.973 -1.902 -1.829", "Ga -0.028 0.948 -3.423"], "at_the_reference": ["Ti 0.000 0.000 0.000", "N 0.612 0.914 1.582", "N 0.612 0.914 -1.582", "N 0.612 -1.829 0.000", "N -1.932 0.001 0.000", "Ga 2.601 -1.850 0.000", "Ga 2.601 0.924 1.604", "Ga 2.601 0.924 -1.604", "N 3.203 0.000 0.000", "Ga -0.028 -2.776 -1.620", "Ga -0.028 2.788 -1.599", "Ga -0.028 -2.776 1.620", "Ga -0.028 2.788 1.599", "Ga -2.619 -1.864 0.000", "Ga -2.619 0.932 1.617", "Ga -2.619 0.932 -1.617", "Ga -0.027 -0.012 -3.218", "Ga -0.027 -0.012 3.218"]}, "run_times": ["r²SCAN relaxation of the perfect crystal, in the DFT code (4 atoms): 12 s on 8 vCPUs (AMD EPYC).", "a search of a boundary's structures on the learned potential PET-MAD (60 atoms): 46 s on 16 vCPUs (AMD EPYC).", "r²SCAN relaxation of a fault, with single points of it and of the perfect crystal, in the DFT code (60 atoms): 368 s on 16 vCPUs (AMD EPYC).", "a search of a guest's sites and forms on the learned potential PET-MAD (240 atoms): 123 s on 16 vCPUs (AMD EPYC).", "r²SCAN runs of the wide cell without a guest, in the DFT code, 2 runs (240 atoms): 39 to 142 s each on 16 vCPUs (AMD EPYC, Intel Xeon).", "r²SCAN relaxation and single point of a guest at one site, in the DFT code, 6 runs (240 atoms): 416 to 1,444 s each on 16 vCPUs (AMD EPYC, Intel Xeon).", "HSE06 single points on r²SCAN's structures, in the DFT code (240 atoms): 5,991 s on 32 vCPUs (Intel Xeon).", "PBEsol search for the perfect crystal's volume, in the DFT code (4 atoms): 4 s on 8 vCPUs (AMD EPYC).", "PBEsol single points on r²SCAN's structures, in the DFT code, 3 runs (240 atoms): 266 to 440 s each on 16 vCPUs (AMD EPYC 9755, Intel Xeon, Intel Xeon 6975P-C)."]}